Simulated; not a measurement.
{"formula": "LaRhPt4", "space_group": "Cmmm", "property": "orbital make-up of the electronic states", "method": {"name": "r²SCAN, with Löwdin's projections of the states", "program": "our DFT code", "known_error": "In our tests on 61 crystals, our DFT code and VASP agreed within 0.05 eV on a centre and 1 point on a share nine times in ten, but another choice of orbitals often changes a share by 10 to 60% of itself, and typically moves a centre by 0.1 eV, or by 0.3 for an early metal's d and 0.7 for a metal's p."}, "notes": ["Our DFT code projects the states on free atoms' orbitals, made orthogonal by Löwdin's method, and our own script averages over energy, so counts and shares are approximate.", "A shell's centre is the mean energy of the middle 80% of its filled states, over all its element's atoms, and its marks are the means around their 10% and 90% points. Its count includes its share of the bonds, so a formally empty shell has one too.", "Energies are from the Fermi level, and states are counted down to −12 eV, or −17 for La 5d. A shell may have gaps between its marks, so its centre is a mean and needn't be a level. Weight in a distant band can pull a mark far out, and the centre too.", "Densities of states are of both spins, and are converged to about 5%, except beside narrow peaks and in dips. Those at the Fermi level are averaged over about 0.1 eV, so beside a steep edge they take in its tail.", "The rest of the states lies in shells that aren't named, such as most elements' outer s, or in no orbital, as between the atoms. Most metals' empty p shells aren't projected on, so their neighbours' counts and shares take in part of that weight.", "The d shell of La is wide enough to take in part of the neighbours' states, so its weight in the filled states and at the Fermi level can be too high.", "The f shell of La is empty in the free atom, so its count is mixed in from other states, and its weight in the filled states and at the Fermi level depends much on the projection.", "These states are calculated without spin–orbit coupling, which would split Pt 5d."], "structure": {"cell": {"a": 5.421, "b": 9.301, "c": 4.374}, "sites": [["La", "2a", 0, 0, 0], ["Rh", "2c", 0.5, 0, 0.5], ["Pt", "4f", 0.25, 0.25, 0.5], ["Pt", "4i", 0, 0.337, 0]], "relaxed_in": "r²SCAN", "starting_structure": "a guess, made by putting other elements into another crystal's structure, and relaxing or resizing it with learned potentials"}, "values": {"filled_shells": {"La 5d": {"electrons_per_atom": 2.0, "centre_eV": -3.21, "lower_mark_eV": -6.0, "upper_mark_eV": -0.9}, "La 4f": {"electrons_per_atom": 0.2, "centre_eV": -2.09, "lower_mark_eV": -4.9, "upper_mark_eV": -0.4}, "Rh 4d": {"electrons_per_atom": 8.3, "centre_eV": -2.39, "lower_mark_eV": -5.2, "upper_mark_eV": -0.6}, "Pt 5d": {"electrons_per_atom": 8.9, "centre_eV": -3.38, "lower_mark_eV": -5.7, "upper_mark_eV": -1.1}}, "states_at_the_fermi_level_per_eV_per_atom": 0.53, "mean_states_per_eV_per_atom_in_ranges_from_the_fermi_level": {"−1.5 to 0 eV": 1.13, "−0.3 to 0 eV": 0.56, "0 to 0.3 eV": 0.67, "0 to 1.5 eV": 0.5}, "shares_at_the_fermi_level_percent": {"Pt 5d": 56, "Rh 4d": 26, "La 5d": 4, "La 4f": 2, "the rest": 13}, "states_at_the_fermi_level_per_eV_per_atom_of_its_element": {"La 5d": 0.14, "La 4f": 0.052, "Rh 4d": 0.82, "Pt 5d": 0.45}}, "ground_state": {"method": "r²SCAN", "program": "our DFT code", "energy_above_hull_meV_per_atom": 0, "magnetic_order": "none"}, "notes_on_the_results": {"notes": ["Within 1.5 eV of the Fermi level the density of states, per eV and atom and averaged over about 0.1 eV, is highest (1.71) at −1.05 eV. Within 1.5 eV of the Fermi level it is lowest (0.25) at +1.10 eV."]}, "run_times": {"this_property": ["Our DFT code, r²SCAN single point with density of states (6 atoms, 8×8×8 k-mesh, 2,940-point k-mesh for the density of states): 19 s on 16 vCPUs (AMD EPYC)."]}}